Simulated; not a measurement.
{"series": "A film of polar (Pca2₁) ZrO₂ (001), 8 cation planes thick, at the polar bulk's lattice, between Ir(110) electrodes, polarised upwards, with one O moved from the film's outermost layer into the electrode", "what_changes": "the defect's depth, from the bottom", "about": "These values are gathered from the members' own records, and the series may have further members that aren't given here. A pair of members is compared in the methods that have both. The methods disagree on it if two put it in opposite orders, each by more than any stated margin, and it's otherwise too close to tell if one is within that margin. Signs are counted likewise. A percentage is null where the mean size is within the margin. Agreement between methods doesn't show that they're right.", "quantities": [{"quantity": "the energy to make the defect, in eV", "methods_and_checks": ["Each is a shorted, periodic stack at 0 K, relaxed in r²SCAN+rVV10 in VASP from one domain, with interfaces that the learned potential PET-MAD proposed. The other methods are single points on that structure. The electrodes are strained onto the film, by amounts and in cells that can differ between members. An alloy is one ordered arrangement. A stack with an electrode of pure Fe, Co or Ni has collinear spin, and any other has no spin, even if it's magnetic. A defect can trade electrons with the electrodes, and a charged one is then a sheet of charge, which can cost more than a dilute one would. Against measurements of which electrode takes more oxygen from Hf₀.₅Zr₀.₅O₂, three of four pairs are in the right order, which just misses our mark. TiN rightly comes before RuO₂, Mo and Pt, but W wrongly comes after Pt, by 0.3 eV (9%). Faces of nearly the same energy can have very different barriers, and the search can miss a lower one. Between HfO₂, Hf₀.₅Zr₀.₅O₂ and ZrO₂ on one electrode, beyond the usual shift between those films, 30% of the barriers differed by over 0.25 eV (14% of their mean), and the worst by 2.5 eV, which can reverse the change on switching. So such a difference may come from the face that was found, and not from the film or electrode."], "members": [{"member": "at the bottom face", "note": "There is one in 80 Å², and the emptied site is -1.5 Å above the bottom cation plane and the atom is -5.3 Å above the bottom cation plane.", "r²SCAN+rVV10": 4.47, "PBEsol": 4.42, "LDA": 4.37, "RPBE": 4.3}, {"member": "at the top face", "note": "There is one in 80 Å², and the emptied site is 18.1 Å above the bottom cation plane and the atom is 21.5 Å above the bottom cation plane. It has doubts on a distorted electrode and large moves of the atoms near its defect.", "r²SCAN+rVV10": 4.32, "PBEsol": 4.61, "LDA": 4.74, "RPBE": 3.64}], "agreement": {"margin": 0.05, "all methods": {"on_each_member's_sign": {"agree": 2, "disagree": 0}, "on_each_pair's_order": {"agree": 0, "disagree": 1}}, "PBEsol against r²SCAN+rVV10": {"on_each_member's_sign": {"agree": 2, "disagree": 0}, "on_each_pair's_order": {"agree": 0, "disagree": 1}, "mean_difference": 0.12, "mean_absolute_difference_as_percent_of_the_mean_size": 3.9, "mean_absolute_difference_in_changes_between_members_as_percent_of_their_mean_size": 226.7}, "LDA against r²SCAN+rVV10": {"on_each_member's_sign": {"agree": 2, "disagree": 0}, "on_each_pair's_order": {"agree": 0, "disagree": 1}, "mean_difference": 0.16, "mean_absolute_difference_as_percent_of_the_mean_size": 5.9, "mean_absolute_difference_in_changes_between_members_as_percent_of_their_mean_size": 346.7}, "RPBE against r²SCAN+rVV10": {"on_each_member's_sign": {"agree": 2, "disagree": 0}, "on_each_pair's_order": {"agree": 1, "disagree": 0}, "mean_difference": -0.425, "mean_absolute_difference_as_percent_of_the_mean_size": 9.7, "mean_absolute_difference_in_changes_between_members_as_percent_of_their_mean_size": 340.0}}}]}